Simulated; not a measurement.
{"series": "added HX (0.8 per nm²), on amorphous HfO₂ with 6.7 OH per nm²", "what_changes": "the halogen X", "about": "These values are gathered from the members' own records, and the series may have further members that aren't given here. A pair of members is compared in the methods that have both. The methods disagree on it if two put it in opposite orders, each by more than any stated margin, and it's otherwise too close to tell if one is within that margin. Signs are counted likewise. A percentage is null where the mean size is within the margin. Agreement between methods doesn't show that they're right.", "quantities": [{"quantity": "the mean energy of HX(g) → HX(surface, split or whole), in eV", "methods_and_checks": ["r²SCAN+rVV10, on the lowest structures that a search on learned potentials and DFT's relaxations found. A mean or a change counts from the starting surface. RPBE, rev-vdW-DF2 and HSE06 are single points on the r²SCAN+rVV10 structures and lattice, and of those only rev-vdW-DF2 has dispersion. The cell keeps the untreated lattice, so a modified layer can be strained. Energies have no zero-point, thermal or spin–orbit terms, and none is a barrier. These values haven't been checked against measurements."], "members": [{"member": "F", "note": "Back bonds broken in the cell: 2 (2 of them to the starting surface's bridging OH, NHₓ or F). Added atoms that lie beneath a neighbour, other than H on N, O or a halogen: 0. Atoms other than H, N, O, S and halogens that lie over 1.2 Å from the starting places that they best match: 1 Hf (up to 1.2 Å). Still whole: 0 of the 1 HF. New bonds among the surface's own atoms: 3 Hf–O. New bonds to the starting surface's terminal groups aren't counted, though those can take part. Formed, and still on the surface: 1 H₂O (1 bonded to an atom of the surface).", "r²SCAN+rVV10": -1.76, "RPBE": -0.59, "rev-vdW-DF2": -1.48, "HSE06": -1.15}, {"member": "Cl", "note": "Back bonds broken in the cell: 2 (2 of them to the starting surface's bridging OH, NHₓ or F). Added atoms that lie beneath a neighbour, other than H on N, O or a halogen: 0. Atoms other than H, N, O, S and halogens that lie over 1.2 Å from the starting places that they best match: 1 Hf (up to 1.2 Å). Still whole: 0 of the 1 HCl. New bonds among the surface's own atoms: 3 Hf–O. New bonds to the starting surface's terminal groups aren't counted, though those can take part. Formed, and still on the surface: 1 H₂O (1 bonded to an atom of the surface).", "r²SCAN+rVV10": -1.89, "RPBE": -0.54, "rev-vdW-DF2": -1.58, "HSE06": -1.24}], "agreement": {"margin": 0.03, "all methods": {"on_each_member's_sign": {"agree": 2, "disagree": 0}, "on_each_pair's_order": {"agree": 0, "disagree": 1}}, "RPBE against r²SCAN+rVV10": {"on_each_member's_sign": {"agree": 2, "disagree": 0}, "on_each_pair's_order": {"agree": 0, "disagree": 1}, "mean_difference": 1.26, "mean_absolute_difference_as_percent_of_the_mean_size": 69.0, "mean_absolute_difference_in_changes_between_members_as_percent_of_their_mean_size": 138.5}, "rev-vdW-DF2 against r²SCAN+rVV10": {"on_each_member's_sign": {"agree": 2, "disagree": 0}, "on_each_pair's_order": {"agree": 1, "disagree": 0}, "mean_difference": 0.295, "mean_absolute_difference_as_percent_of_the_mean_size": 16.2, "mean_absolute_difference_in_changes_between_members_as_percent_of_their_mean_size": 23.1}, "HSE06 against r²SCAN+rVV10": {"on_each_member's_sign": {"agree": 2, "disagree": 0}, "on_each_pair's_order": {"agree": 1, "disagree": 0}, "mean_difference": 0.63, "mean_absolute_difference_as_percent_of_the_mean_size": 34.5, "mean_absolute_difference_in_changes_between_members_as_percent_of_their_mean_size": 30.8}}}, {"quantity": "the rise of the vacuum level over the slab's inside, in eV", "methods_and_checks": ["r²SCAN+rVV10, on the lowest structures that a search on learned potentials and DFT's relaxations found. A mean or a change counts from the starting surface. RPBE, rev-vdW-DF2 and HSE06 are single points on the r²SCAN+rVV10 structures and lattice, and of those only rev-vdW-DF2 has dispersion. The cell keeps the untreated lattice, so a modified layer can be strained. Energies have no zero-point, thermal or spin–orbit terms, and none is a barrier. These values haven't been checked against measurements. A rebuilt layer's shift of levels depends on the structure that its search ended in, which all the methods share. In 76 such layers a second search moved it by a mean 22% (0.24 eV) in r²SCAN+rVV10, and by up to 2 eV, with a change of sign. It moved 78 plain overlayers' shifts by a mean 4%, and seven of those by 0.05 to 0.5 eV."], "members": [{"member": "F", "r²SCAN+rVV10": 0.1, "RPBE": 0.08, "rev-vdW-DF2": 0.1, "HSE06": 0.11}, {"member": "Cl", "r²SCAN+rVV10": 0.31, "RPBE": 0.29, "rev-vdW-DF2": 0.3, "HSE06": 0.31}], "agreement": {"margin": 0.03, "all methods": {"on_each_member's_sign": {"agree": 2, "disagree": 0}, "on_each_pair's_order": {"agree": 1, "disagree": 0}}, "RPBE against r²SCAN+rVV10": {"on_each_member's_sign": {"agree": 2, "disagree": 0}, "on_each_pair's_order": {"agree": 1, "disagree": 0}, "mean_difference": -0.02, "mean_absolute_difference_as_percent_of_the_mean_size": 9.8, "mean_absolute_difference_in_changes_between_members_as_percent_of_their_mean_size": 0.0}, "rev-vdW-DF2 against r²SCAN+rVV10": {"on_each_member's_sign": {"agree": 2, "disagree": 0}, "on_each_pair's_order": {"agree": 1, "disagree": 0}, "mean_difference": -0.005, "mean_absolute_difference_as_percent_of_the_mean_size": 2.4, "mean_absolute_difference_in_changes_between_members_as_percent_of_their_mean_size": 4.8}, "HSE06 against r²SCAN+rVV10": {"on_each_member's_sign": {"agree": 2, "disagree": 0}, "on_each_pair's_order": {"agree": 1, "disagree": 0}, "mean_difference": 0.005, "mean_absolute_difference_as_percent_of_the_mean_size": 2.4, "mean_absolute_difference_in_changes_between_members_as_percent_of_their_mean_size": 4.8}}}, {"quantity": "the energy to take off H₂O(g), in eV", "methods_and_checks": ["r²SCAN+rVV10. Each value is one local removal from the lowest structure that a search found, with ligands from within 5 Å. What stays behind was only relaxed, so a value is an upper bound, and can jump by several eV between members with the atom that was within reach and how well its hole heals. All the methods share those structures, so their agreement doesn't make such a jump a trend in etching. None has been checked against a measurement. RPBE, rev-vdW-DF2 and HSE06 are single points on the r²SCAN+rVV10 structures and lattice, and of those only rev-vdW-DF2 has dispersion. The cell keeps the untreated lattice, so a modified layer can be strained. Energies have no zero-point, thermal or spin–orbit terms, and none is a barrier."], "members": [{"member": "F", "note": "Bonds cut: 2 Hf–O and 1 O–H. It had 1 of its 2 ligands, and took 1 from other atoms. With the rest in its lowest known form it would be 1.01 eV in r²SCAN+rVV10.", "r²SCAN+rVV10": 1.53, "RPBE": 0.71, "rev-vdW-DF2": 1.31, "HSE06": 1.19}, {"member": "Cl", "note": "Bonds cut: 1 Hf–O. It had 2 of its 2 ligands already. With the rest in its lowest known form it would be 1.20 eV in r²SCAN+rVV10.", "r²SCAN+rVV10": 1.6, "RPBE": 0.84, "rev-vdW-DF2": 1.43, "HSE06": 1.29}], "agreement": {"margin": 0.03, "all methods": {"on_each_member's_sign": {"agree": 2, "disagree": 0}, "on_each_pair's_order": {"agree": 1, "disagree": 0}}, "RPBE against r²SCAN+rVV10": {"on_each_member's_sign": {"agree": 2, "disagree": 0}, "on_each_pair's_order": {"agree": 1, "disagree": 0}, "mean_difference": -0.79, "mean_absolute_difference_as_percent_of_the_mean_size": 50.5, "mean_absolute_difference_in_changes_between_members_as_percent_of_their_mean_size": 85.7}, "rev-vdW-DF2 against r²SCAN+rVV10": {"on_each_member's_sign": {"agree": 2, "disagree": 0}, "on_each_pair's_order": {"agree": 1, "disagree": 0}, "mean_difference": -0.195, "mean_absolute_difference_as_percent_of_the_mean_size": 12.5, "mean_absolute_difference_in_changes_between_members_as_percent_of_their_mean_size": 71.4}, "HSE06 against r²SCAN+rVV10": {"on_each_member's_sign": {"agree": 2, "disagree": 0}, "on_each_pair's_order": {"agree": 1, "disagree": 0}, "mean_difference": -0.325, "mean_absolute_difference_as_percent_of_the_mean_size": 20.8, "mean_absolute_difference_in_changes_between_members_as_percent_of_their_mean_size": 42.9}}}]}